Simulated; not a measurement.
{"subject": "Diffusion of Mo in place of Ti, with one Ti vacancy, along the (011) twin boundary of TiSi2 (C54)", "series": ["Vacancies, alone or with a guest, diffusing along the (011) twin boundary of TiSi2 (C54), in which the moving element changes", "Diffusion of Mo in place of Ti, with one Ti vacancy, along grain boundaries of TiSi2 (C54), in which the boundary changes"], "method": "Plane-wave PAW r²SCAN, at a cutoff of 450 eV, with no spin–orbit coupling, zero-point energy, tunnelling or entropy. The periodic cell has 192 sites and one defect, 11.2 Å from its images. Its size is fixed, as are the atoms at its second boundary, 12.0 Å away. The perfect crystal's cell has 96 sites, and meshes that are about as dense. A learned potential proposed the defect's forms and the hops between them, some of several atoms at once, within about 4.5 Å of the boundary. An optimiser of ours then relaxed on r²SCAN's forces the forms that might be lowest, and the forms and saddles of the lowest routes, aiming at 0.03 eV/Å, on 4 k-points and with a Gaussian smearing of 0.25 eV. Those runs had no spin. It passed by those of the host's hops that the potential, corrected by the case's DFT results, put about 0.3 eV or more under their route's top. Hops in which atoms pass from site to site in a ring round the cell, or that take an antisite about half its width from the rest of the defect, were left out. Each relaxed hop was traced from end to end, in steps that move no atom by more than about 1 Å, so a short one may have no points but its ends and its top. No frequencies were calculated. Each energy is a single point on 22 k-points, with a search for lower electronic states, extrapolated from a smearing of 0.15 eV. There the program solves a few k-points and interpolates to the rest, and the search's trials take a coarser mesh. The other methods are such single points on r²SCAN's deciding structures, on 22 k-points, scaled to their own volume of TiSi2: PBEsol (330 eV, lengths × 0.996) and RPBE (330 eV, lengths × 1.0114). Lengths, charges and moments are r²SCAN's. A route is a chain of hops that carries Mo on without end, at least partly along the named direction, and its migration barrier is its highest point over that defect's lowest form. A guest and its vacancy or extra atom travel together, within about half the cell's width, so routes on which they part are left out. The perfect crystal's search was also given the hops of a route that a separate search of ours had found. Of the host's atoms only Ti was sent from site to site, so forms and routes with antisites weren't sought, though any that turned up count. They could raise or lower the barrier. Each migration barrier counts from the lowest state in its own cell, so where the boundary binds the mover it can have a higher one than the crystal and still carry more.", "known_errors": "In random cases without a gap, a second search, twice as hard and on another potential, changed the easiest direction's value by 0.03 eV on average (2% of the mean value), and by over 0.1 eV in 4 of 32, and the other direction's by 0.02 eV on average (1% of the mean value), and by over 0.1 eV in 3 of 32. In tests, mostly of metals' grain boundaries, a new search in a cell of about twice the area changed the easiest direction's value by 0.15 eV on average (8% of the mean value), and by over 0.1 eV in 7 of 12, and the other direction's by 0.13 eV on average (6% of the mean value), and by over 0.1 eV in 3 of 11. One ordered boundary or interface at 0 K isn't a real one, which is more disordered and has many routes. ", "lab_check": "Too few measurements could be compared to pass or fail our migration barriers in conducting compounds. The mean error of r²SCAN was 1.56 eV for 3 loosely measured activation energies of guests in films of TiN (205% of their size, with all of ours too high). Such measurements disagree widely, and a film may have open gaps between its grains.", "clean_boundary": {"method": "r²SCAN", "crystal": "C54", "disorientation_deg": 88.03, "energy_J_m2": 0.273, "excess_volume_A": 0.12, "work_of_separation_J_m2": 3.71, "roomiest_hole_radius_A": 2.19, "roomiest_hole_radius_in_the_bulk_A": 1.74, "repeat_in_coincidence_cells": 1, "found_by": "A search of 1,394 trials on interatomic potentials, ranked by the learned PET-MAD, varied the grains' slide, the boundary's number of atoms and its repeat, at the crystal's composition. r²SCAN relaxed the lowest candidates, and this is the lowest of those that ended soundly, or the simplest that ties with it."}, "doubts": ["Some of these results are doubtful; see the notes after them."], "in_the_perfect_crystal": [{"defect": "Mo in place of Ti, with one Ti vacancy", "searched": {"PET-MAD": {"starts": 30, "forms": 32, "paths": 89}, "r²SCAN": {"forms": 7, "paths": 5, "further_tops_looked_at": 6}}, "forms": [{"form": "A", "Mo": {"neighbours_A": {"Si": [2.53, 2.54, 2.54, 2.57, 2.71, 2.72, 2.73, 2.73, 2.75, 2.77], "Ti": [3.16, 3.17, 3.19]}, "next_atom_beyond_those_A": 4.15, "Voronoi_volume_A3": 14.0, "from_the_nearest_Ti_site_A": 0.04, "Bader_charge_e": 0.21}, "emptiest_Ti_site_before_it_was_emptied": {"neighbours_A": {"Si": [2.55, 2.55, 2.55, 2.55, 2.74, 2.74, 2.74, 2.74, 2.78, 2.78], "Ti": [3.19, 3.19, 3.19, 3.19]}, "next_atom_beyond_those_A": 4.18, "Voronoi_volume_A3": 14.0}, "nearest_atom_to_that_site_now_A": 2.39, "Mo_to_that_A": 3.23, "over_the_lowest_form_eV": {"r²SCAN": 0.0}}, {"form": "B", "Mo": {"neighbours_A": {"Si": [2.42, 2.44, 2.44, 2.56, 2.59, 2.71]}, "next_atom_beyond_those_A": 3.19, "Voronoi_volume_A3": 15.9, "from_the_nearest_Ti_site_A": 1.85, "Bader_charge_e": 0.13}, "antisites": ["Si on Ti, 3.2 Å from the empty site"], "atoms_between_sites": ["Mo"], "element_of_the_empty_site": "Ti", "emptiest_Ti_site_before_it_was_emptied": {"neighbours_A": {"Si": [2.55, 2.55, 2.55, 2.55, 2.74, 2.74, 2.74, 2.74, 2.78, 2.78], "Ti": [3.19, 3.19, 3.19, 3.19]}, "next_atom_beyond_those_A": 4.18, "Voronoi_volume_A3": 14.0}, "nearest_atom_to_that_site_now_A": 2.21, "Mo_to_that_A": 2.27, "host_atoms_well_off_their_sites": 1, "over_the_lowest_form_eV": {"r²SCAN": 3.81}}, {"form": "C", "Mo": {"neighbours_A": {"Si": [2.45, 2.47, 2.55, 2.56, 2.56, 2.71, 2.93]}, "next_atom_beyond_those_A": 3.35, "Voronoi_volume_A3": 17.1, "from_the_nearest_Ti_site_A": 1.84, "Bader_charge_e": 0.19}, "antisites": ["Si on Ti, 3.2 Å from the empty site"], "atoms_between_sites": ["Mo"], "element_of_the_empty_site": "Ti", "emptiest_Ti_site_before_it_was_emptied": {"neighbours_A": {"Si": [2.55, 2.55, 2.55, 2.55, 2.74, 2.74, 2.74, 2.74, 2.78, 2.78], "Ti": [3.19, 3.19, 3.19, 3.19]}, "next_atom_beyond_those_A": 4.18, "Voronoi_volume_A3": 14.0}, "nearest_atom_to_that_site_now_A": 0.6, "Mo_to_that_A": 2.06, "host_atoms_well_off_their_sites": 1, "over_the_lowest_form_eV": {"r²SCAN": 4.19}}], "main_hops": [{"hop": 1, "between_forms": ["A", "C"], "atoms_that_move_A": [["Si", 3.17], ["Mo", 1.86]], "Mo_at_the_top": {"neighbours_A": {"Si": [2.46, 2.5, 2.52, 2.58, 2.65]}, "next_atom_beyond_those_A": 2.94, "Voronoi_volume_A3": 17.6, "Bader_charge_e": 0.28}, "top_over_its_two_ends_eV": {"r²SCAN": [4.9, 0.72]}, "top_over_the_lowest_form_eV": {"r²SCAN": 4.9}}, {"hop": 2, "between_forms": ["C", "B"], "atoms_that_move_A": [["Si", 2.66], ["Si", 2.3]], "Si_at_the_top": {"neighbours_A": {"Si": [2.27, 2.31, 2.45, 2.61], "Mo": [2.49]}, "next_atom_beyond_those_A": 2.96, "Voronoi_volume_A3": 16.0, "Bader_charge_e": -0.14}, "top_over_its_two_ends_eV": {"r²SCAN": [0.92, 1.29]}, "top_over_the_lowest_form_eV": {"r²SCAN": 5.11}}], "lowest_route_in_any_direction": {"hops_in_a_repeat": 14, "repeat_A": 4.75, "highest_hop": 2, "migration_barrier_eV": {"r²SCAN": 5.11, "PBEsol": 5.18, "RPBE": 4.7}}}], "at_the_boundary": [{"defect": "Mo in place of Ti, with one Ti vacancy", "searched": {"PET-MAD": {"starts": 59, "forms": 69, "paths": 299}, "r²SCAN": {"forms": 19, "paths": 12, "further_tops_looked_at": 6}}, "forms": [{"form": "A", "Mo": {"height_A": 3.06, "neighbours_A": {"Si": [2.49, 2.52, 2.55, 2.58, 2.64, 2.72, 2.74, 2.75, 2.76, 2.77], "Ti": [3.16, 3.19, 3.21]}, "next_atom_beyond_those_A": 4.14, "Voronoi_volume_A3": 13.9, "from_the_nearest_Ti_site_A": 0.03, "Bader_charge_e": 0.2}, "emptiest_Ti_site_before_it_was_emptied": {"height_A": 0.0, "neighbours_A": {"Si": [2.58, 2.58, 2.59, 2.59, 2.75, 2.75, 2.79, 2.79, 2.84, 2.84], "Ti": [3.22, 3.22, 3.24, 3.24]}, "next_atom_beyond_those_A": 4.2, "Voronoi_volume_A3": 15.1}, "nearest_atom_to_that_site_now_A": 2.49, "Mo_to_that_A": 3.27, "over_the_lowest_form_eV": {"r²SCAN": 0.0}}, {"form": "B", "Mo": {"height_A": 0.0, "neighbours_A": {"Si": [2.57, 2.57, 2.59, 2.59, 2.71, 2.72, 2.76, 2.76, 2.81, 2.81], "Ti": [3.23, 3.24, 3.25]}, "next_atom_beyond_those_A": 4.18, "Voronoi_volume_A3": 15.1, "from_the_nearest_Ti_site_A": 0.03, "Bader_charge_e": 0.36}, "emptiest_Ti_site_before_it_was_emptied": {"height_A": 0.0, "neighbours_A": {"Si": [2.58, 2.58, 2.59, 2.59, 2.75, 2.75, 2.79, 2.79, 2.84, 2.84], "Ti": [3.22, 3.22, 3.24, 3.24]}, "next_atom_beyond_those_A": 4.2, "Voronoi_volume_A3": 15.1}, "nearest_atom_to_that_site_now_A": 2.51, "Mo_to_that_A": 3.26, "over_the_lowest_form_eV": {"r²SCAN": 0.29}}, {"form": "C", "Mo": {"height_A": 0.0, "neighbours_A": {"Si": [2.57, 2.57, 2.57, 2.57, 2.76, 2.77, 2.78, 2.78, 2.89, 2.89], "Ti": [3.17, 3.23, 3.24, 3.29]}, "next_atom_beyond_those_A": 4.19, "Voronoi_volume_A3": 15.1, "from_the_nearest_Ti_site_A": 0.05, "Bader_charge_e": 0.33}, "emptiest_Ti_site_before_it_was_emptied": {"height_A": 0.0, "neighbours_A": {"Si": [2.58, 2.58, 2.59, 2.59, 2.75, 2.75, 2.79, 2.79, 2.84, 2.84], "Ti": [3.22, 3.22, 3.24, 3.24]}, "next_atom_beyond_those_A": 4.2, "Voronoi_volume_A3": 15.1}, "nearest_atom_to_that_site_now_A": 2.51, "Mo_to_that_A": 4.54, "over_the_lowest_form_eV": {"r²SCAN": 0.45}}, {"form": "D", "Mo": {"height_A": 0.0, "neighbours_A": {"Si": [2.57, 2.57, 2.59, 2.59, 2.72, 2.72, 2.83, 2.83, 2.9, 2.9], "Ti": [3.2, 3.22, 3.23, 3.24]}, "next_atom_beyond_those_A": 4.21, "Voronoi_volume_A3": 15.2, "from_the_nearest_Ti_site_A": 0.01, "Bader_charge_e": 0.34}, "emptiest_Ti_site_before_it_was_emptied": {"height_A": 0.0, "neighbours_A": {"Si": [2.58, 2.58, 2.59, 2.59, 2.75, 2.75, 2.79, 2.79, 2.84, 2.84], "Ti": [3.22, 3.22, 3.24, 3.24]}, "next_atom_beyond_those_A": 4.2, "Voronoi_volume_A3": 15.1}, "nearest_atom_to_that_site_now_A": 2.52, "Mo_to_that_A": 4.6, "over_the_lowest_form_eV": {"r²SCAN": 0.47}}, {"form": "E", "Mo": {"height_A": 0.01, "neighbours_A": {"Si": [2.55, 2.56, 2.58, 2.59, 2.73, 2.74, 2.77, 2.81, 2.84, 2.88], "Ti": [3.16, 3.24, 3.25, 3.27]}, "next_atom_beyond_those_A": 4.19, "Voronoi_volume_A3": 15.0, "from_the_nearest_Ti_site_A": 0.06, "Bader_charge_e": 0.32}, "emptiest_Ti_site_before_it_was_emptied": {"height_A": 3.03, "neighbours_A": {"Si": [2.48, 2.54, 2.54, 2.57, 2.66, 2.72, 2.76, 2.76, 2.77, 2.79], "Ti": [3.18, 3.2, 3.2, 3.24]}, "next_atom_beyond_those_A": 4.16, "Voronoi_volume_A3": 13.9}, "nearest_atom_to_that_site_now_A": 2.28, "Mo_to_that_A": 4.82, "over_the_lowest_form_eV": {"r²SCAN": 0.6}}, {"form": "F", "Mo": {"height_A": 0.0, "neighbours_A": {"Si": [2.45, 2.46, 2.46, 2.47, 2.58, 2.58]}, "next_atom_beyond_those_A": 3.08, "Voronoi_volume_A3": 17.4, "from_the_nearest_Ti_site_A": 1.88, "Bader_charge_e": 0.2}, "emptiest_Ti_site_before_it_was_emptied": {"height_A": 0.0, "neighbours_A": {"Si": [2.58, 2.58, 2.59, 2.59, 2.75, 2.75, 2.79, 2.79, 2.84, 2.84], "Ti": [3.22, 3.22, 3.24, 3.24]}, "next_atom_beyond_those_A": 4.2, "Voronoi_volume_A3": 15.1}, "nearest_atom_to_that_site_now_A": 2.31, "Mo_to_that_A": 2.31, "over_the_lowest_form_eV": {"r²SCAN": 2.93}}, {"form": "G", "Mo": {"height_A": 0.75, "neighbours_A": {"Si": [2.44, 2.45, 2.45, 2.54, 2.68, 2.76], "Ti": [2.56]}, "next_atom_beyond_those_A": 3.21, "Voronoi_volume_A3": 16.9, "from_the_nearest_Ti_site_A": 1.83, "Bader_charge_e": 0.13}, "emptiest_Ti_site_before_it_was_emptied": {"height_A": 0.0, "neighbours_A": {"Si": [2.58, 2.58, 2.59, 2.59, 2.75, 2.75, 2.79, 2.79, 2.84, 2.84], "Ti": [3.22, 3.22, 3.24, 3.24]}, "next_atom_beyond_those_A": 4.2, "Voronoi_volume_A3": 15.1}, "nearest_atom_to_that_site_now_A": 2.25, "Mo_to_that_A": 3.03, "host_atoms_well_off_their_sites": 1, "over_the_lowest_form_eV": {"r²SCAN": 4.49}}], "main_hops": [{"hop": 1, "between_forms": ["B", "F"], "atoms_that_move_A": [["Mo", 2.34]], "Mo_at_the_top": {"height_A": 0.01, "neighbours_A": {"Si": [2.43, 2.43, 2.62, 2.62, 2.66, 2.67, 2.88, 2.89]}, "next_atom_beyond_those_A": 3.66, "Voronoi_volume_A3": 18.3, "Bader_charge_e": 0.27, "moment_muB": 0.72}, "top_over_its_two_ends_eV": {"r²SCAN": [3.93, 1.28]}, "top_over_the_lowest_form_eV": {"r²SCAN": 4.22}}, {"hop": 2, "between_forms": ["E", "one that isn't listed"], "atoms_that_move_A": [["Ti", 4.68]], "Ti_at_the_top": {"height_A": 0.9, "neighbours_A": {"Si": [2.34, 2.46, 2.49, 2.55]}, "next_atom_beyond_those_A": 2.81, "Voronoi_volume_A3": 17.9, "Bader_charge_e": 1.19}, "top_over_the_lowest_form_eV": {"r²SCAN": 4.42}}, {"hop": 3, "between_forms": ["one that isn't listed", "B"], "atoms_that_move_A": [["Ti", 4.68]], "Ti_at_the_top": {"height_A": 0.89, "neighbours_A": {"Si": [2.35, 2.46, 2.49, 2.57, 2.88], "Mo": [2.8]}, "next_atom_beyond_those_A": 3.13, "Voronoi_volume_A3": 18.0, "Bader_charge_e": 1.25}, "top_over_the_lowest_form_eV": {"r²SCAN": 4.44}}, {"hop": 4, "between_forms": ["D", "E"], "atoms_that_move_A": [["Ti", 3.31]], "Ti_at_the_top": {"height_A": 1.41, "neighbours_A": {"Si": [2.4, 2.4, 2.49, 2.5]}, "next_atom_beyond_those_A": 3.04, "Voronoi_volume_A3": 19.0, "Bader_charge_e": 1.21}, "top_over_its_two_ends_eV": {"r²SCAN": [3.97, 3.84]}, "top_over_the_lowest_form_eV": {"r²SCAN": 4.44}}, {"hop": 5, "between_forms": ["one that isn't listed", "G"], "atoms_that_move_A": [["Mo", 1.28]], "Mo_at_the_top": {"height_A": 0.62, "neighbours_A": {"Si": [2.43, 2.45, 2.45, 2.47, 2.69, 2.83], "Ti": [2.68]}, "next_atom_beyond_those_A": 3.21, "Voronoi_volume_A3": 16.8, "Bader_charge_e": 0.12}, "top_over_the_lowest_form_eV": {"r²SCAN": 4.5}}, {"hop": 6, "between_forms": ["G", "C"], "atoms_that_move_A": [["Mo", 1.79], ["Si", 1.53]], "Mo_at_the_top": {"height_A": 0.68, "neighbours_A": {"Si": [2.43, 2.47, 2.48, 2.58, 2.75, 2.78], "Ti": [2.57]}, "next_atom_beyond_those_A": 3.23, "Voronoi_volume_A3": 17.2, "Bader_charge_e": 0.16}, "top_over_its_two_ends_eV": {"r²SCAN": [0.03, 4.06]}, "top_over_the_lowest_form_eV": {"r²SCAN": 4.52}}], "lowest_route_along_[100]": {"hops_in_a_repeat": 11, "repeat_A": {"[100]": 4.78, "[01-1]": 0.0}, "highest_hop": 6, "migration_barrier_eV": {"r²SCAN": 4.52, "PBEsol": 4.55, "RPBE": 4.2}}, "lowest_route_along_[01-1]": {"hops_in_a_repeat": 18, "repeat_A": {"[100]": 0.0, "[01-1]": 5.92}, "highest_hop": 4, "migration_barrier_eV": {"r²SCAN": 4.44, "PBEsol": 4.44, "RPBE": 4.13}}}], "result": {"in the perfect crystal": {"migration_barrier_eV": {"r²SCAN": 5.11, "PBEsol": 5.18, "RPBE": 4.7}}, "along [100]": {"migration_barrier_eV": {"r²SCAN": 4.52, "PBEsol": 4.55, "RPBE": 4.2}}, "along [01-1]": {"migration_barrier_eV": {"r²SCAN": 4.44, "PBEsol": 4.44, "RPBE": 4.13}}, "segregation_energy_eV_negative_if_bound": {"r²SCAN": -0.41, "PBEsol": -0.3, "RPBE": -0.33}, "easiest_top_over_the_lowest_state_in_the_perfect_crystal_eV": {"r²SCAN": 4.03, "PBEsol": 4.13, "RPBE": 3.8}, "easiest_direction_less_the_perfect_crystal_eV": {"r²SCAN": -0.67, "PBEsol": -0.74, "RPBE": -0.57}, "agreement": "The methods agree on the sign. In r²SCAN, PBEsol and RPBE the migration barrier is lower along the boundary. They span 0.17 eV, or 23% of the largest.", "with_the_segregation_energy_counted": {"about": "That difference plus the segregation energy is the change in the activation energy of the flux that this defect carries, while it's dilute and in equilibrium with the perfect crystal. A strongly bound one soon fills its sites, and then gains less. Another defect may carry more.", "easiest_direction_less_the_perfect_crystal_eV": {"r²SCAN": -1.08, "PBEsol": -1.04, "RPBE": -0.9}, "agreement": "The methods agree on the sign. In r²SCAN, PBEsol and RPBE that flux has a lower activation energy along the boundary. They span 0.18 eV, or 17% of the largest."}, "log10_rates": {"about": "The common logarithm of (kT/h) exp(−E/kT), per second, with that migration barrier as E. The prefactor is assumed, and entropies and correlation are left out, so it may be off by a few powers of ten. It's for a defect that is already there.", "at_100_C": {"easiest direction": {"r²SCAN": -47.1, "PBEsol": -47.1, "RPBE": -42.9, "spread": 4.2}, "perfect crystal": {"r²SCAN": -56.1, "PBEsol": -57.1, "RPBE": -50.6, "spread": 6.5}}, "at_400_C": {"easiest direction": {"r²SCAN": -20.1, "PBEsol": -20.1, "RPBE": -17.8, "spread": 2.3}, "perfect crystal": {"r²SCAN": -25.1, "PBEsol": -25.6, "RPBE": -22.0, "spread": 3.6}}}}, "structures": {"of": "Mo in place of Ti, with one Ti vacancy, at the boundary, relaxed in r²SCAN", "cell_A": [[9.5577, 5.9227, 0.0], [-9.5577, 5.9227, 0.0], [0.0, 0.0, 23.9105]], "boundary_at_z_A": 11.96, "symbols": "Si Si Si Si Si Si Si Si Si Si Si Si Si Si Si Si Si Si Si Si Si Si Si Si Si Si Si Si Si Si Si Si Ti Ti Ti Ti Ti Ti Ti Ti Si Si Si Si Si Si Si Si Si Si Si Si Si Si Si Si Si Si Si Si Si Si Si Si Si Si Si Si Si Si Si Si Si Si Si Si Si Si Si Si Si Si Si Si Si Si Si Si Si Si Si Si Si Si Si Si Si Si Si Si Si Si Si Si Si Si Si Si Si Si Si Si Si Si Si Si Si Si Si Si Si Si Si Si Si Si Si Si Si Si Si Si Si Si Si Si Ti Ti Ti Ti Ti Ti Ti Ti Ti Ti Ti Ti Ti Ti Ti Ti Ti Ti Ti Ti Ti Ti Ti Ti Ti Ti Ti Ti Ti Ti Ti Ti Ti Ti Ti Ti Ti Ti Ti Ti Ti Ti Ti Ti Ti Ti Ti Ti Ti Ti Ti Ti Ti Ti Mo", "lowest_form_A": [[-1.78, 11.53, 1.15], [-3.0, 8.57, 1.15], [-0.6, 9.53, 1.99], [-4.18, 6.57, 1.99], [-0.6, 9.53, 21.92], [-4.18, 6.57, 21.92], [-3.0, 8.57, 22.76], [-1.78, 11.53, 22.76], [3.0, 5.61, 1.15], [1.78, 2.65, 1.15], [4.18, 3.61, 1.99], [0.6, 0.65, 1.99], [4.18, 3.61, 21.92], [0.6, 0.65, 21.92], [1.78, 2.65, 22.76], [3.0, 5.61, 22.76], [3.0, 11.53, 1.15], [1.78, 8.57, 1.15], [4.18, 9.53, 1.99], [0.6, 6.57, 1.99], [4.18, 9.53, 21.92], [0.6, 6.57, 21.92], [1.78, 8.57, 22.76], [3.0, 11.53, 22.76], [7.78, 11.53, 1.15], [6.56, 8.57, 1.15], [8.95, 9.53, 1.99], [5.38, 6.57, 1.99], [8.95, 9.53, 21.92], [5.38, 6.57, 21.92], [6.56, 8.57, 22.76], [7.78, 11.53, 22.76], [-4.14, 10.6, 0.0], [-0.64, 7.63, 0.0], [0.64, 4.67, 0.0], [4.14, 1.71, 0.0], [0.64, 10.6, 0.0], [4.14, 7.63, 0.0], [5.42, 10.6, 0.0], [8.92, 7.63, 0.0], [-4.19, 8.43, 3.97], [-0.59, 11.39, 3.98], [-1.79, 9.45, 5.02], [-2.99, 6.47, 5.01], [-1.78, 11.26, 6.91], [-2.99, 8.32, 6.93], [-4.2, 6.39, 8.0], [-0.58, 9.32, 7.97], [-4.2, 8.22, 9.9], [-0.61, 11.2, 9.95], [-1.75, 9.21, 10.78], [-3.01, 6.25, 10.8], [-3.02, 6.24, 13.1], [-1.79, 9.2, 13.13], [-4.2, 8.21, 13.99], [-0.63, 11.19, 13.95], [-0.6, 9.33, 15.94], [-4.2, 6.38, 15.92], [-2.99, 8.31, 16.99], [-1.79, 11.29, 16.99], [-2.99, 6.48, 18.89], [-1.79, 9.44, 18.89], [-0.59, 11.39, 19.93], [-4.19, 8.43, 19.93], [0.59, 2.5, 3.98], [4.19, 5.47, 3.97], [2.99, 3.52, 5.02], [1.78, 0.56, 5.02], [2.99, 5.36, 6.94], [1.78, 2.4, 6.93], [0.58, 0.45, 7.97], [4.19, 3.41, 7.97], [0.6, 2.31, 9.97], [4.23, 5.27, 9.99], [3.04, 3.25, 10.8], [1.78, 0.31, 10.8], [1.78, 0.3, 13.11], [3.03, 3.24, 13.12], [0.6, 2.3, 13.94], [4.24, 5.26, 13.96], [4.18, 3.41, 15.93], [0.58, 0.45, 15.93], [1.78, 2.39, 16.98], [2.99, 5.36, 16.97], [1.78, 0.56, 18.89], [2.99, 3.52, 18.88], [4.19, 5.46, 19.93], [0.59, 2.51, 19.93], [0.59, 8.43, 3.98], [4.19, 11.39, 3.98], [2.99, 9.44, 5.02], [1.79, 6.48, 5.02], [2.99, 11.28, 6.93], [1.79, 8.32, 6.93], [0.59, 6.37, 7.98], [4.18, 9.33, 7.97], [0.58, 8.24, 9.97], [4.17, 11.18, 9.95], [2.99, 9.18, 10.8], [1.78, 6.24, 10.81], [1.78, 6.24, 13.11], [2.98, 9.18, 13.11], [0.58, 8.24, 13.94], [4.16, 11.18, 13.95], [4.18, 9.33, 15.94], [0.59, 6.37, 15.93], [1.78, 8.32, 16.98], [2.99, 11.28, 16.98], [1.79, 6.48, 18.89], [2.99, 9.44, 18.89], [4.19, 11.39, 19.93], [0.59, 8.43, 19.93], [5.37, 8.43, 3.98], [8.97, 11.39, 3.98], [7.77, 9.44, 5.02], [6.56, 6.48, 5.02], [7.77, 11.28, 6.93], [6.57, 8.32, 6.93], [5.35, 6.39, 8.01], [8.97, 9.33, 7.98], [5.39, 8.22, 9.94], [8.95, 11.18, 9.96], [7.77, 9.18, 10.8], [6.45, 6.17, 10.8], [6.43, 6.16, 13.11], [7.77, 9.17, 13.1], [5.39, 8.22, 13.96], [8.94, 11.18, 13.94], [8.96, 9.33, 15.92], [5.36, 6.38, 15.94], [6.57, 8.32, 16.98], [7.76, 11.28, 16.98], [6.56, 6.48, 18.89], [7.77, 9.44, 18.89], [8.97, 11.39, 19.93], [5.37, 8.43, 19.93], [-1.78, 7.5, 3.03], [-3.0, 10.46, 3.02], [-0.6, 7.4, 5.98], [-4.18, 10.36, 5.97], [-1.78, 7.3, 8.91], [-0.68, 7.18, 11.95], [-3.0, 10.25, 15.03], [-1.79, 7.3, 14.99], [-4.18, 10.36, 17.92], [-0.6, 7.4, 17.93], [-1.78, 7.5, 20.88], [-3.0, 10.46, 20.88], [3.0, 1.57, 3.03], [1.78, 4.54, 3.03], [4.18, 1.48, 5.97], [0.6, 4.44, 5.98], [1.79, 4.35, 8.95], [3.0, 1.38, 8.91], [4.12, 1.18, 11.96], [0.64, 4.21, 11.95], [1.79, 4.34, 14.96], [2.99, 1.37, 15.0], [0.59, 4.44, 17.93], [4.18, 1.47, 17.94], [3.0, 1.58, 20.88], [1.78, 4.53, 20.88], [3.0, 7.5, 3.03], [1.78, 10.46, 3.03], [4.18, 7.4, 5.97], [0.59, 10.36, 5.98], [1.77, 10.26, 8.92], [3.0, 7.3, 8.92], [4.15, 7.18, 11.95], [0.61, 10.15, 11.94], [1.77, 10.26, 14.99], [3.0, 7.31, 14.99], [0.59, 10.36, 17.93], [4.18, 7.4, 17.94], [3.0, 7.5, 20.88], [1.78, 10.46, 20.89], [7.78, 7.5, 3.03], [6.56, 10.46, 3.03], [8.96, 7.4, 5.98], [5.38, 10.37, 5.98], [6.56, 10.27, 8.93], [7.76, 7.3, 8.94], [8.89, 7.13, 11.95], [5.41, 10.13, 11.95], [6.56, 10.27, 14.98], [7.76, 7.3, 14.96], [5.37, 10.36, 17.93], [8.96, 7.4, 17.93], [7.78, 7.5, 20.88], [6.56, 10.46, 20.88], [-2.99, 10.27, 8.9]], "top_of_the_easiest_route_A": [[-1.78, 11.53, 1.15], [-3.0, 8.57, 1.15], [-0.6, 9.53, 1.99], [-4.18, 6.57, 1.99], [-0.6, 9.53, 21.92], [-4.18, 6.57, 21.92], [-3.0, 8.57, 22.76], [-1.78, 11.53, 22.76], [3.0, 5.61, 1.15], [1.78, 2.65, 1.15], [4.18, 3.61, 1.99], [0.6, 0.65, 1.99], [4.18, 3.61, 21.92], [0.6, 0.65, 21.92], [1.78, 2.65, 22.76], [3.0, 5.61, 22.76], [3.0, 11.53, 1.15], [1.78, 8.57, 1.15], [4.18, 9.53, 1.99], [0.6, 6.57, 1.99], [4.18, 9.53, 21.92], [0.6, 6.57, 21.92], [1.78, 8.57, 22.76], [3.0, 11.53, 22.76], [7.78, 11.53, 1.15], [6.56, 8.57, 1.15], [8.95, 9.53, 1.99], [5.38, 6.57, 1.99], [8.95, 9.53, 21.92], [5.38, 6.57, 21.92], [6.56, 8.57, 22.76], [7.78, 11.53, 22.76], [-4.14, 10.6, 0.0], [-0.64, 7.63, 0.0], [0.64, 4.67, 0.0], [4.14, 1.71, 0.0], [0.64, 10.6, 0.0], [4.14, 7.63, 0.0], [5.42, 10.6, 0.0], [8.92, 7.63, 0.0], [-4.19, 8.42, 3.98], [-0.6, 11.39, 3.97], [-1.79, 9.43, 5.02], [-2.99, 6.48, 5.03], [-1.79, 11.27, 6.91], [-3.01, 8.31, 6.91], [-4.12, 6.27, 8.02], [-0.59, 9.33, 7.97], [-4.24, 8.3, 9.87], [-0.58, 11.18, 9.96], [-1.79, 9.22, 10.82], [-2.92, 6.74, 11.03], [-3.14, 6.14, 13.2], [-1.78, 9.21, 13.12], [-4.16, 8.23, 14.0], [-0.58, 11.17, 13.97], [-0.58, 9.33, 15.94], [-4.18, 6.37, 15.95], [-2.98, 8.32, 16.99], [-1.78, 11.29, 16.98], [-2.98, 6.48, 18.89], [-1.78, 9.44, 18.89], [-0.58, 11.39, 19.93], [-4.18, 8.43, 19.94], [0.58, 2.51, 3.98], [4.18, 5.47, 3.97], [2.99, 3.52, 5.02], [1.78, 0.56, 5.01], [2.97, 5.36, 6.92], [1.76, 2.4, 6.9], [0.58, 0.45, 7.96], [4.17, 3.43, 7.92], [0.67, 2.25, 9.95], [4.19, 5.26, 9.96], [3.01, 3.28, 10.82], [1.8, 0.32, 10.82], [1.81, 0.31, 13.12], [3.02, 3.25, 13.12], [0.62, 2.31, 13.96], [4.19, 5.25, 13.96], [4.2, 3.4, 15.96], [0.61, 0.45, 15.93], [1.8, 2.4, 16.98], [3.0, 5.36, 16.98], [1.79, 0.56, 18.89], [3.0, 3.52, 18.9], [4.19, 5.46, 19.93], [0.59, 2.5, 19.93], [0.57, 8.43, 3.98], [4.18, 11.4, 3.97], [2.99, 9.45, 5.03], [1.77, 6.49, 5.02], [2.98, 11.28, 6.94], [1.77, 8.31, 6.93], [0.55, 6.36, 7.99], [4.18, 9.36, 8.04], [0.63, 8.21, 9.95], [3.98, 11.31, 9.9], [3.15, 9.16, 10.73], [1.81, 6.24, 10.82], [1.8, 6.23, 13.11], [3.04, 9.16, 13.09], [0.65, 8.22, 13.99], [4.23, 11.16, 13.98], [4.19, 9.33, 15.93], [0.6, 6.37, 15.94], [1.8, 8.31, 16.99], [3.0, 11.28, 16.99], [1.8, 6.48, 18.89], [3.0, 9.44, 18.89], [4.2, 11.39, 19.93], [0.59, 8.43, 19.93], [5.36, 8.42, 3.98], [8.96, 11.39, 3.98], [7.76, 9.45, 5.04], [6.56, 6.49, 5.02], [7.66, 11.26, 7.01], [6.57, 8.3, 6.88], [5.36, 6.35, 7.95], [8.95, 9.28, 7.93], [5.33, 8.0, 9.84], [8.89, 11.29, 10.1], [8.11, 9.07, 10.72], [6.6, 6.18, 10.83], [6.56, 6.23, 13.11], [7.77, 9.2, 13.03], [5.37, 8.2, 14.01], [8.95, 11.2, 13.91], [8.98, 9.33, 15.94], [5.38, 6.38, 15.93], [6.58, 8.31, 16.98], [7.78, 11.28, 16.99], [6.58, 6.48, 18.9], [7.78, 9.44, 18.89], [8.98, 11.39, 19.93], [5.38, 8.43, 19.93], [-1.78, 7.5, 3.02], [-3.0, 10.46, 3.02], [-0.62, 7.38, 5.99], [-4.19, 10.36, 5.95], [-2.99, 10.27, 8.91], [-1.8, 7.31, 8.93], [-4.13, 10.11, 11.97], [-2.98, 10.27, 15.0], [-1.77, 7.3, 14.98], [-4.17, 10.37, 17.94], [-0.59, 7.4, 17.93], [-1.77, 7.5, 20.88], [-3.0, 10.46, 20.88], [3.0, 1.58, 3.03], [1.77, 4.54, 3.03], [4.18, 1.47, 5.99], [0.56, 4.46, 6.0], [1.75, 4.35, 8.94], [2.98, 1.43, 8.88], [4.21, 1.25, 11.94], [0.67, 4.2, 11.96], [1.79, 4.34, 14.98], [3.02, 1.38, 15.0], [0.6, 4.44, 17.93], [4.19, 1.48, 17.94], [3.0, 1.57, 20.88], [1.78, 4.53, 20.88], [3.0, 7.5, 3.03], [1.78, 10.45, 3.03], [4.17, 7.4, 5.98], [0.59, 10.36, 5.97], [1.76, 10.26, 8.94], [2.98, 7.28, 8.9], [4.17, 7.12, 11.96], [0.66, 10.12, 11.96], [1.82, 10.27, 14.96], [3.01, 7.3, 14.99], [0.61, 10.36, 17.93], [4.19, 7.39, 17.94], [3.01, 7.5, 20.88], [1.78, 10.46, 20.88], [7.78, 7.49, 3.02], [6.55, 10.46, 3.04], [8.95, 7.39, 5.96], [5.35, 10.35, 5.95], [6.05, 10.28, 10.54], [7.76, 7.28, 8.93], [8.97, 7.11, 11.99], [6.59, 10.24, 15.01], [7.8, 7.32, 14.96], [5.39, 10.36, 17.92], [8.97, 7.4, 17.93], [7.78, 7.5, 20.89], [6.56, 10.46, 20.88], [-0.57, 7.25, 11.99]]}, "notes_on_the_results": {"doubts": ["For Mo in place of Ti, with one Ti vacancy, in the perfect crystal: its route in any direction passes a form with an atom on another element's site, and such routes weren't sought systematically."]}, "run_times": ["search for forms and paths on the learned potential PET-MAD, 3 runs (95 to 191 atoms): 31 to 11,401 s each on 16 vCPUs (AMD EPYC, AMD EPYC 9755).", "r²SCAN relaxations of forms, paths and saddles in the DFT code, 20 runs (95 to 191 atoms): 9 to 135 s each on one H100.", "force constants on the learned potential PET-MAD, from which DFT's optimiser starts, 15 runs (95 to 191 atoms): 38 to 293 s each on 8 vCPUs (AMD EPYC, AMD EPYC 9755, Intel Xeon).", "search for forms and paths on the learned potential PET-MAD, 15 runs (95 to 191 atoms): 2 to 2,011 s each on 8 vCPUs (AMD EPYC, AMD EPYC 9755, Intel Xeon).", "r²SCAN single point, with a search for lower electronic states, in the DFT code, 14 runs (191 to 192 atoms): 35 to 59 s each on one H100.", "PBEsol stresses of the perfect crystal, for its lattice, in the DFT code (6 atoms): 76 s on 16 vCPUs (AMD EPYC).", "PBEsol single point, with a search for lower electronic states, in the DFT code, 5 runs (191 atoms): 21 to 27 s each on one H100.", "RPBE stresses of the perfect crystal, for its lattice, in the DFT code (6 atoms): 59 s on 16 vCPUs (AMD EPYC).", "RPBE single point, with a search for lower electronic states, in the DFT code, 5 runs (191 atoms): 22 to 31 s each on one H100.", "PBEsol single point, with a search for lower electronic states, in the DFT code (192 atoms): 19 s on one H200.", "RPBE single point, with a search for lower electronic states, in the DFT code (192 atoms): 24 s on one H200.", "r²SCAN relaxations of forms, paths and saddles in the DFT code, 5 runs (95 atoms): 190 to 565 s each on 8 vCPUs (AMD EPYC 9755).", "r²SCAN single point, with a search for lower electronic states, in the DFT code, 6 runs (95 to 96 atoms): 502 to 1,135 s each on 8 vCPUs (AMD EPYC, AMD EPYC 9755).", "PBEsol single point, with a search for lower electronic states, in the DFT code, 3 runs (95 to 96 atoms): 115 to 277 s each on 8 vCPUs (AMD EPYC, AMD EPYC 9755).", "RPBE single point, with a search for lower electronic states, in the DFT code, 3 runs (95 to 96 atoms): 99 to 199 s each on 8 vCPUs (AMD EPYC, AMD EPYC 9755)."]}